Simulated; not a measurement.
{"formula": "LaRuGa", "space_group": "Pnma", "property": "plasma frequency and Fermi velocity", "method": {"name": "r²SCAN", "program": "The DFT code and BoltzTraP2 26.3.1", "known_error": "In our tests on 28 metals, its plasma frequencies missed the measured ones by 13% in the median and were mostly too high, most of all in the magnets Fe and FeSn, at 1.7 and 2.6 times the measured."}, "notes": ["BoltzTraP2 interpolated the bands from 385 irreducible k-points. The sums over the Fermi surface are at 300 K, without spin–orbit coupling. The plasma frequency is Drude's, unscreened. All electrons are taken to have one mean free path λ, which isn't calculated. Correlations that make electrons heavier are left out."], "caution": "The crystal's structure or ground state is in some doubt; see the notes after the results.", "structure": {"cell": {"a": 7.329, "b": 4.066, "c": 8.273}, "sites": [["La", "4c", 0.0236, 0.25, 0.1917], ["Ru", "4c", 0.2785, 0.25, 0.8738], ["Ga", "4c", 0.15, 0.25, 0.5603]], "relaxed_in": "r²SCAN", "starting_structure": "a guess, made by putting other elements into a known structure and scaling its cell"}, "values": {"plasma_frequency_eV": 3.54, "rms_fermi_velocity_1e5_m_per_s": 4.23, "resistivity_times_mean_free_path_1e-16_ohm_m2": 17.6, "lowest_plasma_frequency_eV": 2.87, "highest_plasma_frequency_eV": 4.22, "resistivity_times_mean_free_path_along_best_axis_1e-16_ohm_m2": 11.9, "resistivity_times_mean_free_path_along_worst_axis_1e-16_ohm_m2": 28.1}, "ground_state": {"method": "r²SCAN", "program": "dft", "energy_above_hull_meV_per_atom": 99, "magnetic_order": "none"}, "notes_on_the_results": {"notes": ["The plasma frequency is 4.22 eV along b, 3.39 along a and 2.87 along c, with a root mean square of 3.54. On their own k-mesh, these sums have 0.55 states per eV and atom at the Fermi level.", "The resistivity times λ is 11.9 × 10⁻¹⁶ Ω m² along b, 19.7 along a and 28.1 along c, with a harmonic mean of 17.6.", "The remaining notes are on the crystal's structure and ground state.", "The crystal lies 99 meV per atom above another structure of this formula, one built by analogy with a form of LaScGa, in space group P4/nmm."]}, "run_times": {"this_property": ["r²SCAN single point with band energies, 5 runs (12 atoms, 200 k-points): from 11 s (bands at 69 k-points) to 40 s (bands at 385 k-points) on 16 vCPUs (Intel Xeon), summing to 2.4 min.", "BoltzTraP2, band interpolation and Boltzmann transport, 3 runs (12 atoms): from 5 s (7 bands, 69 irreducible k-points) to 6 s (8 bands, 385 irreducible k-points) on 4 vCPUs (AMD EPYC), summing to 16 s.", "Together these used 40 vCPU-minutes."]}}